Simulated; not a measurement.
{"property": "segregation of a dopant, solute or vacancy to a planar fault", "host": "InN", "host_structure": "wurtzite", "fault": "I1 stacking fault on (0 0 0 1)", "guest": "Tl on a site of In, neutral", "series": ["Guests on sites of In at the I1 stacking fault on (0 0 0 1) in wurtzite InN"], "definition": "A segregation energy is that of the cell with the guest at a site, less that with it at the reference, 12.5 Å from the fault's middle. A negative one means that the fault binds the guest. The record is for this charge alone, which needn't be the stable one.", "method": "r²SCAN, with plane waves and PAW, in a fixed periodic cell of 216 sites, in which the faults lie 26 Å apart and the guest 12.3 Å from its images. The learned potential PET-MAD, which knows no charge, relaxed 24 starts, with the guest or its neighbours pushed off each site. r²SCAN relaxed every atom, from each ideal site, shaken and without symmetry. The plane waves faded out smoothly about a cutoff of 510 eV, with Gaussian smearing of 0.01 eV, and energies are taken to zero width. The k-mesh was 2×2×1, shifted off Γ. The DFT code's search for lower electronic states ran on each final structure, and included magnetic ones. HSE06 and PBEsol repeated the main sites as single points on r²SCAN's structures, at 480 and 480 eV. The structures were scaled by 0.998 for PBEsol, which brings the pure host to that functional's own volume. There is no spin–orbit coupling, and no vibration or temperature. Neighbours are listed out to 2.64 Å, or to 1.22 times the nearest one's distance if that is more.", "known_errors": "No segregation energy has been checked against a measurement. Wider or longer cells moved ten guests' energies by 0.003 eV (3%) on average, and at most by 0.019. A search with about three times the starts, and harder shakes, changed one of 32 cases drawn at random by over 0.01 eV: an interstitial H, by 0.08. None of those guests had a lone pair.", "segregation_energy_on_the_site_nearest_the_fault's_middle_eV": {"r2SCAN": -0.016, "HSE06": -0.016, "PBEsol": -0.014}, "agreement": "The methods agree on the sign. They span 0.002, or 13% of their mean size.", "lowest_site_near_the_fault": {"height_ang": 1.78, "segregation_energy_eV": {"r2SCAN": -0.027, "HSE06": -0.025, "PBEsol": -0.023}}, "sites": [{"height_ang": -1.09, "segregation_energy_eV": {"r2SCAN": -0.016, "HSE06": -0.016, "PBEsol": -0.014}, "r2SCAN": {"without_the_guest": {"stacking": "cubic", "neighbours_ang": "3 N at 2.163, 1 N at 2.176", "bader_charge_e": 1.55}, "neighbours_ang": "3 N at 2.245, 1 N at 2.263", "move_off_the_site_ang": 0.01, "bader_charge_e": 1.12, "gap_on_a_mesh_that_misses_the_band_edges_eV": 1.08}}, {"height_ang": 1.78, "segregation_energy_eV": {"r2SCAN": -0.027, "HSE06": -0.025, "PBEsol": -0.023}, "r2SCAN": {"without_the_guest": {"stacking": "hexagonal", "neighbours_ang": "3 N at 2.164, 1 N at 2.170", "bader_charge_e": 1.54}, "neighbours_ang": "3 N at 2.245, 1 N at 2.258", "move_off_the_site_ang": 0.01, "bader_charge_e": 1.12, "gap_on_a_mesh_that_misses_the_band_edges_eV": 1.08}}, {"height_ang": -3.95, "segregation_energy_eV": {"r2SCAN": 0.0}, "r2SCAN": {"without_the_guest": {"stacking": "hexagonal", "neighbours_ang": "3 N at 2.162, 1 N at 2.169", "bader_charge_e": 1.55}, "neighbours_ang": "3 N at 2.243, 1 N at 2.253", "move_off_the_site_ang": 0.0, "bader_charge_e": 1.13, "gap_on_a_mesh_that_misses_the_band_edges_eV": 1.08}}, {"height_ang": 4.65, "segregation_energy_eV": {"r2SCAN": 0.0}, "r2SCAN": {"without_the_guest": {"stacking": "hexagonal", "neighbours_ang": "3 N at 2.162, 1 N at 2.170", "bader_charge_e": 1.55}, "neighbours_ang": "3 N at 2.243, 1 N at 2.255", "move_off_the_site_ang": 0.0, "bader_charge_e": 1.13, "gap_on_a_mesh_that_misses_the_band_edges_eV": 1.08}}, {"height_ang": 10.37, "segregation_energy_eV": {"r2SCAN": 0.0}, "r2SCAN": {"without_the_guest": {"stacking": "hexagonal", "neighbours_ang": "3 N at 2.162, 1 N at 2.170", "bader_charge_e": 1.55}, "neighbours_ang": "3 N at 2.243, 1 N at 2.255", "move_off_the_site_ang": 0.0, "bader_charge_e": 1.13, "gap_on_a_mesh_that_misses_the_band_edges_eV": 1.09}}, {"height_ang": -12.54, "role": "the reference", "stands_at_eV": 0.0, "r2SCAN": {"without_the_guest": {"stacking": "hexagonal", "neighbours_ang": "3 N at 2.162, 1 N at 2.170", "bader_charge_e": 1.55}, "neighbours_ang": "3 N at 2.243, 1 N at 2.255", "move_off_the_site_ang": 0.0, "bader_charge_e": 1.13, "gap_on_a_mesh_that_misses_the_band_edges_eV": 1.09}}], "change_in_the_fault's_energy_for_each_percent_of_those_sites_mJ_per_m2": {"about": "It's an estimate for dilute guests spread at random, with no segregation. One part sums the energies on the 4 atomic planes of In nearest the fault, and is uncertain by about 0.3, from the reference alone. The other is from the clean fault's energies in the DFT code under biaxial strains of ±2%, as each per cent changes the lattice by +0.04%, taken as alike along all axes.", "r2SCAN": -0.4, "its_parts": {"from_the_sites": -0.6, "from_the_lattice": 0.2}}, "relaxation_volume_at_the_reference_from_the_cell's_pressure_r2SCAN_ang3": 3.7, "clean_fault_r2SCAN": {"energy_mJ_per_m2": 40.8, "expansion_along_the_normal_ang": 0.02, "volume_for_each_site_ang3": 15.6}, "perfect_crystal_r2SCAN": {"space_group": "P6_3mc (186)", "unstrained_cell_to_which_the_indices_refer": {"a_ang": 3.548, "b_ang": 3.548, "c_ang": 5.722, "alpha": 90.0, "beta": 90.0, "gamma": 120.0}, "bulk_modulus_at_fixed_shape_and_sites_GPa": 140, "unstrained_gap_eV": 0.08}, "structures_r2SCAN": {"about": "The atoms are those nearest the guest, in Å from it, with z along the fault's normal.", "cell_ang": [[10.643, -6.145, 0.0], [0.0, 12.289, 0.0], [-1.774, 1.024, 25.769]], "at_a_height_of_-1.09_ang": ["Tl 0.000 0.000 0.000", "N -1.839 -1.061 -0.727", "N 1.840 -1.061 -0.726", "N 0.000 2.124 -0.727", "N 0.000 0.000 2.263", "In 1.780 -1.027 -2.887", "In -1.779 -1.027 -2.888", "In 0.001 2.055 -2.888", "In 0.000 -2.063 2.885", "In 1.787 1.032 2.885", "In -1.787 1.032 2.885", "N 0.001 0.000 -3.562", "In -1.779 -3.089 -0.002", "In 1.786 3.086 -0.002", "In 3.565 0.004 -0.002", "In 1.779 -3.089 -0.002", "In -3.565 0.004 -0.002", "In -1.785 3.086 -0.002"], "at_the_reference": ["Tl 0.000 0.000 0.000", "N -1.839 -1.061 -0.724", "N 1.839 -1.062 -0.724", "N 0.000 2.123 -0.724", "N 0.000 0.000 2.255", "In -1.787 -1.032 2.874", "In 1.787 -1.032 2.874", "In 0.000 2.063 2.874", "In -1.779 -1.027 -2.884", "In 1.779 -1.027 -2.884", "In 0.000 2.055 -2.884", "N 0.000 0.000 -3.559", "In 1.784 3.085 -0.001", "In 3.564 0.002 -0.001", "In -1.780 -3.088 -0.001", "In 1.780 -3.088 -0.001", "In -3.564 0.002 -0.001", "In -1.784 3.085 -0.001"]}, "run_times": ["r²SCAN relaxation of the perfect crystal, in the DFT code (4 atoms): 14 s on 8 vCPUs (AMD EPYC).", "r²SCAN relaxation of a fault, with single points of it and of the perfect crystal, in the DFT code (18 atoms): 140 s on 16 vCPUs (Intel Xeon).", "a search of a guest's sites and forms on the learned potential PET-MAD (216 atoms): 76 s on 16 vCPUs (Intel Xeon).", "r²SCAN runs of the wide cell without a guest, in the DFT code, 2 runs (216 atoms): 38 to 761 s each on 16 vCPUs (Intel Xeon).", "r²SCAN relaxation and single point of a guest at one site, in the DFT code, 6 runs (216 atoms): 437 to 958 s each on 16 vCPUs (AMD EPYC, Intel Xeon).", "HSE06 single points on r²SCAN's structures, in the DFT code (216 atoms): 3,379 s on 32 vCPUs (AMD EPYC 9755).", "PBEsol search for the perfect crystal's volume, in the DFT code (4 atoms): 5 s on 8 vCPUs (AMD EPYC).", "PBEsol single points on r²SCAN's structures, in the DFT code, 3 runs (216 atoms): 342 to 592 s each on 16 vCPUs (AMD EPYC, Intel Xeon)."]}